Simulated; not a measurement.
{"formula": "Co8IrS8", "space_group": "Fm-3m", "property": "plasma frequency and Fermi velocity", "method": {"name": "r²SCAN", "program": "The DFT code and BoltzTraP2 26.3.1", "known_error": "In our tests on 28 metals, its plasma frequencies missed the measured ones by 13% in the median and were mostly too high, most of all in the magnets Fe and FeSn, at 1.7 and 2.6 times the measured."}, "notes": ["BoltzTraP2 interpolated the bands from 102 irreducible k-points. The sums over the Fermi surface are at 300 K, without spin–orbit coupling. The plasma frequency is Drude's, unscreened. All electrons are taken to have one mean free path λ, which isn't calculated. Correlations that make electrons heavier are left out.", "These are the figures of the magnetic order that is given, and can change much with that order."], "caution": "The crystal's structure or ground state is in some doubt; see the notes after the results.", "values": {"plasma_frequency_eV": 2.01, "rms_fermi_velocity_1e5_m_per_s": 2.82, "resistivity_times_mean_free_path_1e-16_ohm_m2": 35.0}, "structure": {"cell": {"a": 9.816}, "sites": [["Co", "32f", 0.3741, 0.3741, 0.3741], ["Ir", "4a", 0, 0, 0], ["S", "8c", 0.25, 0.25, 0.25], ["S", "24e", 0.2429, 0, 0]], "relaxed_in": "r²SCAN", "starting_structure": "a guess, made by putting other elements into another crystal's structure, and relaxing or resizing it with learned potentials"}, "ground_state": {"method": "r²SCAN", "program": "dft", "energy_above_hull_meV_per_atom": 29, "magnetic_order": "antiferromagnetic", "kind_of_order_is_decided_in_this_method": false}, "notes_on_the_results": {"notes": ["On their own k-mesh, these sums have 0.27 states per eV and atom at the Fermi level.", "The remaining notes are on the crystal's structure and ground state.", "The magnetic order is undecided, since the lowest states are too close to rank with confidence. DFT often gives a metal weak moments that the real one lacks, so this one's may not be real."]}, "run_times": {"this_property": ["r²SCAN single point with band energies, 3 runs (17 atoms, 7×7×7 k-mesh, spin-polarised): from 27 s (bands at 40 k-points) to 99 s (bands at 320 k-points) on 16 vCPUs (AMD EPYC), summing to 2.8 min.", "BoltzTraP2, band interpolation and Boltzmann transport, 2 runs (17 atoms): 3 s (10 bands, 40 irreducible k-points) and 5 s (12 bands, 102 irreducible k-points) on 4 vCPUs (AMD EPYC).", "Together these used 45 vCPU-minutes."]}}